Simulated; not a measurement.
{"material": "Fd-3m La₂Zr₂O₇(110) on I-42d ZnSnP₂(110)", "family": "junctions of semiconductors and insulators", "design": {"substrate": "ZnSnP2", "film": "La2Zr2O7", "fit": 1}, "method": "One abrupt interface between two stoichiometric slabs in vacuum, at 0 K, with the film strained to the substrate. Indices are on the axes of each space group's standard setting. Each crystal was relaxed beforehand in r²SCAN+rVV10 in VASP. The learned potential PET-MAD ranked its faces and endings, and with D3 chose the arrangement, and but for magnetic metals and some other magnets set the film's thinning and inner displacements and each slab's far face, which DFT holds as they are. r²SCAN+rVV10 in our DFT code (PAW, 480 eV, dipole correction) relaxed up to 6 Å on each side of the interface, and the same atoms of each slab alone, for up to three pairs of endings. The values are those of the pair with the highest work of separation less the cost of its two cuts, which is the potential's less what the bare slabs gain in DFT. Band edges are those of the unstrained bulk crystals in HSE06, plus any spin–orbit shift from r²SCAN in VASP, lined up by the atoms' potentials in each slab's middle, and followed to the interface along any field there.", "check_against_measurements": {"summary": "The valence offsets were compared with published measurements on 103 pairs, whatever face was measured, and the conduction offsets on 40, many of them derived from measured gaps. They were 0.91 and 0.93 eV off (root mean square). Half of the valence offsets were within 0.38 eV, but 19 missed by over 1 eV, and the worst by 3.9 eV. Sorted afterwards, those with a face that is said to be made neutral by a partly filled plane, or with a warning of a field, did no better than predicting no change, and those with a gap of over 6 eV were about 1.2 eV off. The work and the dipole are unchecked. About a fifth of the library was added after this comparison: most of its magnets, ordered alloys and semimetals, every crystal of over 24 atoms, and those with Pr, Nd or a noble gas.", "properties": {"valence offset": {"bar": "missed, with a mean error in a change of 0.92 eV, against a bar of 0.35 and 1.76 for predicting no change", "least_change_taken_as_resolved": "0.95 eV"}, "conduction offset": {"bar": "missed, with a mean error in a change of 0.70 eV, against a bar of 0.35 and 1.42 for predicting no change", "least_change_taken_as_resolved": "0.95 eV"}}}, "known_limit": "Our DFT code often warns that a k-mesh, which is shifted off Γ, lacks the crystal's symmetry. For 107 bulk crystals with that warning, the HSE06 gaps were within 0.1 eV of VASP's. Its effect on the slabs is untested.", "warnings": ["Nothing tests how far the two crystals would react in time, or whether this interface could be grown. Other faces, endings or oxygen contents can give very different values."], "caution": "Some of these results are doubtful; see the notes after them.", "substrate": {"formula": "ZnSnP2", "space_group": "I-42d", "lattice_lengths_A": [5.631, 5.631, 11.285], "face": "(110)", "cells_in_the_ending": 1, "outer_planes_before_relaxing": "ZnSnP₂, ZnSnP₂ at 2.1 Å", "on_the_relaxed_bare_face": "each element's outermost atom lies at a depth of 0.0 Å for P, 0.6 Å for Sn and 0.7 Å for Zn", "hse06_gap_eV": 1.72, "r2scan_rvv10_gap_without_spin_orbit_coupling_eV": 1.29, "spin_orbit_coupling_included": true, "bare_ionisation_energy_eV": 5.61, "bare_electron_affinity_eV": 3.9}, "film": {"formula": "La2Zr2O7", "space_group": "Fd-3m", "lattice_lengths_A": [10.784, 10.784, 10.784], "face": "(110)", "cells_in_the_ending": 1, "outer_planes_before_relaxing": "O₂, LaZr at 0.3 Å, O₂ at 0.7 Å, La₂Zr₂O₆ at 2.2 Å (the cut goes through a plane of O₄, and leaves it partly filled, with O₂)", "on_the_relaxed_bare_face": "each element's outermost atom lies at a depth of 0.0 Å for O, 0.3 Å for La and 0.3 Å for Zr", "note": "The lattice lengths are the unstrained crystal's, and the bare levels the strained film's.", "hse06_gap_eV": 5.55, "r2scan_rvv10_gap_without_spin_orbit_coupling_eV": 4.49, "spin_orbit_coupling_included": true, "bare_ionisation_energy_eV": 6.64, "bare_electron_affinity_eV": 1.09}, "fit": "1 cell of La₂Zr₂O₇(110) on 2 of ZnSnP₂(110), with [1-10] along [1-10], in 89.9 Å² and 206 atoms; the film is strained by +4.7% and +4.4% in the plane and −2.6% along its normal", "values": {"valence_offset_eV": -2.94, "conduction_offset_eV": 0.89, "work_of_separation_J_per_m2": 0.83, "shortest_distance_across_A": 1.69, "interface_dipole_eV": -1.92, "alignment": "straddling (type I), with the lower conduction edge in ZnSnP₂ and the higher valence edge in ZnSnP₂"}, "standard_errors": {}, "definitions": {"valence_offset_eV": "The film's valence edge less the substrate's.", "conduction_offset_eV": "The film's conduction edge less the substrate's.", "work_of_separation_J_per_m2": "The energy to part the interface into two relaxed slabs, with the film still strained.", "shortest_distance_across_A": "The shortest distance between an atom of the substrate and one of the film.", "interface_dipole_eV": "How far joining raises the film's levels against the substrate's, from where a common vacuum level puts them."}, "search": ["the learned potential PET-MAD, with D3's dispersion, relaxed 32 placings, and has a work of separation of 0.81 J/m² for this one", "ZnSnP₂ ends, before relaxing and in one cell of its face, in ZnSnP₂, ZnSnP₂ at 2.1 Å", "La₂Zr₂O₇ ends, before relaxing and in one cell of its face, in O₂, LaZr at 0.3 Å, O₂ at 0.7 Å, La₂Zr₂O₆ at 2.2 Å (the cut goes through a plane of O₄, and leaves it partly filled, with O₂)"], "other_endings": [], "bonding": "shortest distance across 1.69 Å (O–P, the film's atom first); contacts within 1.17 times their covalent radii and 0.7 Å of both atoms' shortest: O–P 1.1 per nm² at 1.69 Å, O–Sn 1.1 per nm² at 2.12 Å, O–Zn 1.1 per nm² at 2.12 Å, La–P 1.1 per nm² at 3.02 Å, La–Sn 2.2 per nm² at 3.34–3.67 Å", "structure": {"cell_A": [[4.591, 6.506, 0.0], [-9.221, 6.506, 0.0], [0.0, 0.0, 56.0]], "symbols": "P Zn Sn P P Zn Sn P P Zn Sn P P Zn Sn P P Zn Sn P P Zn Sn P P Zn Sn P P Zn Sn P P Zn Sn P P Zn Sn P P Zn Sn P P Zn Sn P P Zn Sn P P Zn Sn P P Zn Sn P P Zn Sn P P Zn Sn P P Zn Sn P P Zn Sn P P Zn Sn P P Zn Sn P P Zn Sn P P Zn Sn P P Zn Sn P O O La Zr O O La La Zr Zr O O O O O O O O O O La La Zr Zr O O O O La La Zr Zr O O O O O O O O O O La La Zr Zr O O O O La La Zr Zr O O O O O O O O O O La La Zr Zr O O O O La La Zr Zr O O O O O O O O O O La La Zr Zr O O O O La La Zr Zr O O O O O O O O La Zr O O", "substrate_atoms": 96, "positions_from_the_learned_potential_A": [[-3.33, 7.29, 6.9], [-0.83, 3.08, 7.49], [-5.51, 6.22, 7.46], [1.23, 3.89, 6.84], [-4.7, 10.49, 8.99], [2.24, 3.29, 8.93], [-9.19, 6.5, 9.05], [-6.86, 7.43, 9.16], [1.2, 4.12, 10.95], [-5.76, 6.5, 11.07], [-1.16, 3.24, 11.06], [-3.5, 7.24, 11.15], [-6.97, 7.25, 12.96], [0.0, 0.0, 13.05], [2.3, 3.25, 13.05], [-4.57, 10.64, 13.13], [-3.42, 7.39, 14.95], [-1.16, 3.25, 15.04], [-5.77, 6.51, 15.04], [1.09, 4.0, 15.12], [-4.68, 10.5, 16.94], [2.3, 3.25, 17.03], [0.0, 0.0, 17.03], [-6.87, 7.39, 17.11], [1.19, 4.14, 18.93], [-5.77, 6.51, 19.02], [-1.16, 3.25, 19.02], [-3.52, 7.25, 19.1], [-6.97, 7.25, 20.92], [0.0, 0.0, 21.01], [2.3, 3.25, 21.01], [-4.57, 10.64, 21.1], [-3.42, 7.39, 22.91], [-1.16, 3.25, 23.0], [-5.77, 6.51, 23.0], [1.09, 4.0, 23.09], [-4.73, 10.53, 24.85], [2.25, 3.24, 25.02], [4.55, 6.51, 25.02], [-6.91, 7.37, 25.11], [1.2, 4.1, 26.99], [-5.88, 6.46, 27.07], [-1.21, 3.28, 27.01], [-3.66, 7.32, 26.83], [-6.63, 7.17, 29.2], [-8.73, 6.33, 28.74], [-6.46, 9.57, 28.74], [-4.2, 10.5, 29.03], [-1.02, 0.79, 6.9], [-3.14, 9.59, 7.49], [1.4, 6.22, 7.46], [-1.08, 10.4, 6.84], [-2.38, 3.98, 8.99], [-0.07, 9.8, 8.93], [-2.28, 6.5, 9.05], [0.04, 7.43, 9.16], [-5.71, 4.12, 10.95], [1.15, 6.5, 11.07], [-3.48, 9.75, 11.06], [3.4, 7.24, 11.15], [-0.06, 7.25, 12.96], [-2.31, 6.51, 13.05], [-4.61, 3.25, 13.05], [-2.26, 4.14, 13.13], [-1.1, 0.88, 14.95], [-3.47, 9.76, 15.04], [1.14, 6.51, 15.04], [-1.22, 10.5, 15.12], [-2.36, 4.0, 16.94], [-4.61, 3.25, 17.03], [-2.31, 6.51, 17.03], [0.04, 7.39, 17.11], [-5.71, 4.14, 18.93], [1.14, 6.51, 19.02], [-3.47, 9.76, 19.02], [3.39, 7.25, 19.1], [-0.06, 7.25, 20.92], [-2.31, 6.51, 21.01], [-4.61, 3.25, 21.01], [-2.26, 4.14, 21.1], [-1.1, 0.88, 22.91], [-3.47, 9.76, 23.0], [1.14, 6.51, 23.0], [-1.22, 10.5, 23.09], [-2.32, 3.97, 24.88], [-4.57, 3.24, 24.97], [-2.28, 6.49, 24.93], [0.08, 7.37, 25.12], [-5.63, 4.11, 26.84], [1.11, 6.47, 27.09], [-3.37, 9.8, 26.82], [3.4, 7.24, 27.23], [-0.24, 7.29, 28.9], [-2.26, 6.39, 28.33], [-0.36, 9.95, 29.19], [-2.45, 4.21, 28.99], [0.02, 5.6, 49.12], [1.76, 8.45, 49.16], [0.11, 3.31, 48.89], [1.91, 6.51, 48.82], [4.0, 6.74, 48.56], [2.27, 4.23, 48.59], [-3.67, 3.05, 47.2], [-1.45, 6.34, 47.09], [-8.57, 6.44, 47.01], [-6.11, 9.8, 46.97], [-1.23, 3.84, 47.14], [-1.23, 8.67, 46.99], [-4.36, 10.89, 46.94], [1.34, 1.99, 47.19], [1.29, 6.89, 47.02], [-3.81, 5.62, 47.15], [-0.49, 0.45, 45.49], [-6.89, 5.85, 45.83], [-5.07, 8.43, 45.81], [2.2, 4.23, 45.49], [-2.57, 9.71, 45.5], [-0.37, 3.13, 45.17], [1.94, 6.42, 45.15], [-4.77, 6.27, 45.44], [-0.03, 5.82, 44.91], [-2.77, 6.81, 44.93], [-4.64, 4.23, 44.91], [-2.73, 1.99, 44.91], [-6.02, 9.6, 43.41], [-8.31, 6.35, 43.4], [-1.41, 6.35, 43.41], [-3.7, 3.1, 43.4], [-3.75, 10.44, 43.4], [0.94, 2.27, 43.41], [-1.83, 4.22, 43.4], [-0.98, 8.49, 43.41], [-5.6, 6.87, 43.41], [2.79, 5.84, 43.4], [-2.77, 6.86, 41.87], [-0.04, 5.84, 41.87], [-2.75, 1.98, 41.87], [-4.65, 4.21, 41.87], [-0.25, 3.1, 41.55], [-2.56, 9.61, 41.55], [-4.86, 6.35, 41.55], [2.05, 6.35, 41.55], [-6.94, 5.84, 41.23], [-0.46, 0.36, 41.23], [2.26, 4.22, 41.23], [-5.07, 8.49, 41.23], [-3.7, 3.1, 39.69], [-1.4, 6.35, 39.69], [-8.31, 6.35, 39.69], [-6.02, 9.61, 39.69], [-1.43, 3.93, 39.69], [-1.38, 8.77, 39.69], [-4.15, 10.73, 39.69], [1.33, 1.98, 39.7], [1.3, 6.87, 39.69], [-4.12, 5.84, 39.69], [-0.46, 0.36, 38.16], [-6.94, 5.84, 38.16], [-5.06, 8.49, 38.16], [2.26, 4.21, 38.16], [-2.56, 9.6, 37.84], [-0.25, 3.1, 37.83], [2.05, 6.35, 37.84], [-4.86, 6.35, 37.84], [-0.04, 5.84, 37.52], [-2.77, 6.86, 37.52], [-4.65, 4.22, 37.51], [-2.75, 1.98, 37.52], [-6.02, 9.6, 35.98], [-8.31, 6.35, 35.98], [-1.41, 6.35, 35.98], [-3.7, 3.1, 35.98], [-3.75, 10.44, 35.98], [0.94, 2.27, 35.98], [-1.83, 4.22, 35.98], [-0.98, 8.49, 35.99], [-5.6, 6.87, 35.98], [2.79, 5.84, 35.98], [-2.84, 6.93, 34.5], [-0.04, 5.98, 34.37], [1.77, 8.44, 34.37], [-4.58, 4.32, 34.5], [-0.31, 3.13, 34.18], [-2.7, 9.62, 33.91], [-4.82, 6.38, 34.03], [1.99, 6.39, 34.24], [-6.92, 5.87, 33.61], [-0.41, 0.49, 33.95], [2.05, 4.04, 34.13], [-5.19, 8.54, 33.57], [-3.76, 3.36, 32.3], [-1.6, 6.4, 32.3], [-8.48, 6.42, 32.46], [-6.29, 9.96, 32.46], [-1.25, 4.0, 32.27], [-1.23, 8.7, 32.51], [-4.46, 10.95, 32.52], [1.19, 2.07, 32.34], [2.24, 5.74, 32.34], [-3.85, 5.75, 32.3], [-0.31, 0.29, 30.66], [2.06, 4.0, 30.5], [-0.27, 2.76, 30.54], [2.23, 6.39, 30.51], [0.11, 6.48, 30.34], [-2.45, 1.76, 31.01]], "relaxed_positions_A": [[-3.33, 7.29, 6.9], [-0.83, 3.08, 7.49], [-5.51, 6.22, 7.46], [1.23, 3.89, 6.84], [-4.7, 10.49, 8.99], [2.24, 3.29, 8.93], [-9.19, 6.5, 9.05], [-6.86, 7.43, 9.16], [1.2, 4.12, 10.95], [-5.76, 6.5, 11.07], [-1.16, 3.24, 11.06], [-3.5, 7.24, 11.15], [-6.97, 7.25, 12.96], [0.0, 0.0, 13.05], [2.3, 3.25, 13.05], [-4.57, 10.64, 13.13], [-3.42, 7.39, 14.95], [-1.16, 3.25, 15.04], [-5.77, 6.51, 15.04], [1.09, 4.0, 15.12], [-4.68, 10.5, 16.94], [2.3, 3.25, 17.03], [0.0, 0.0, 17.03], [-6.87, 7.39, 17.11], [1.19, 4.14, 18.93], [-5.77, 6.51, 19.02], [-1.16, 3.25, 19.02], [-3.52, 7.25, 19.1], [-6.97, 7.25, 20.92], [0.0, 0.0, 21.01], [2.3, 3.25, 21.01], [-4.57, 10.64, 21.1], [-3.42, 7.39, 22.91], [-1.16, 3.25, 23.0], [-5.77, 6.51, 23.0], [1.09, 4.0, 23.09], [-4.72, 10.52, 24.87], [2.25, 3.25, 25.02], [4.56, 6.51, 25.02], [-6.9, 7.38, 25.11], [1.22, 4.11, 27.01], [-5.88, 6.46, 27.06], [-1.21, 3.28, 27.02], [-3.66, 7.3, 26.84], [-6.61, 7.14, 29.22], [-8.73, 6.32, 28.75], [-6.45, 9.55, 28.74], [-4.18, 10.48, 29.06], [-1.02, 0.79, 6.9], [-3.14, 9.59, 7.49], [1.4, 6.22, 7.46], [-1.08, 10.4, 6.84], [-2.38, 3.98, 8.99], [-0.07, 9.8, 8.93], [-2.28, 6.5, 9.05], [0.04, 7.43, 9.16], [-5.71, 4.12, 10.95], [1.15, 6.5, 11.07], [-3.48, 9.75, 11.06], [3.4, 7.24, 11.15], [-0.06, 7.25, 12.96], [-2.31, 6.51, 13.05], [-4.61, 3.25, 13.05], [-2.26, 4.14, 13.13], [-1.1, 0.88, 14.95], [-3.47, 9.76, 15.04], [1.14, 6.51, 15.04], [-1.22, 10.5, 15.12], [-2.36, 4.0, 16.94], [-4.61, 3.25, 17.03], [-2.31, 6.51, 17.03], [0.04, 7.39, 17.11], [-5.71, 4.14, 18.93], [1.14, 6.51, 19.02], [-3.47, 9.76, 19.02], [3.39, 7.25, 19.1], [-0.06, 7.25, 20.92], [-2.31, 6.51, 21.01], [-4.61, 3.25, 21.01], [-2.26, 4.14, 21.1], [-1.1, 0.88, 22.91], [-3.47, 9.76, 23.0], [1.14, 6.51, 23.0], [-1.22, 10.5, 23.09], [-2.33, 3.96, 24.88], [-4.57, 3.23, 24.96], [-2.28, 6.48, 24.93], [0.08, 7.37, 25.13], [-5.62, 4.11, 26.85], [1.12, 6.49, 27.11], [-3.36, 9.79, 26.83], [3.41, 7.23, 27.23], [-0.24, 7.29, 28.92], [-2.25, 6.38, 28.33], [-0.37, 9.94, 29.21], [-2.45, 4.21, 28.99], [0.01, 5.6, 49.12], [1.76, 8.46, 49.17], [0.11, 3.32, 48.9], [1.91, 6.52, 48.82], [3.99, 6.75, 48.56], [2.27, 4.24, 48.59], [-3.67, 3.06, 47.2], [-1.45, 6.35, 47.09], [-8.57, 6.45, 47.01], [-6.12, 9.81, 46.97], [-1.23, 3.85, 47.14], [-1.23, 8.68, 46.99], [-4.36, 10.9, 46.94], [1.34, 2.0, 47.2], [1.29, 6.9, 47.02], [-3.81, 5.63, 47.15], [-0.49, 0.46, 45.49], [-6.9, 5.86, 45.83], [-5.07, 8.44, 45.81], [2.2, 4.23, 45.49], [-2.57, 9.72, 45.5], [-0.38, 3.14, 45.17], [1.94, 6.43, 45.15], [-4.77, 6.28, 45.44], [-0.03, 5.83, 44.91], [-2.77, 6.81, 44.93], [-4.64, 4.24, 44.91], [-2.73, 2.0, 44.92], [-6.02, 9.61, 43.41], [-8.31, 6.36, 43.41], [-1.41, 6.36, 43.41], [-3.71, 3.11, 43.41], [-3.75, 10.45, 43.41], [0.93, 2.28, 43.41], [-1.84, 4.23, 43.41], [-0.98, 8.5, 43.41], [-5.61, 6.88, 43.41], [2.78, 5.85, 43.41], [-2.78, 6.87, 41.87], [-0.04, 5.85, 41.87], [-2.75, 1.99, 41.87], [-4.65, 4.22, 41.87], [-0.25, 3.11, 41.55], [-2.57, 9.61, 41.55], [-4.86, 6.36, 41.55], [2.05, 6.36, 41.55], [-6.95, 5.85, 41.23], [-0.46, 0.37, 41.23], [2.25, 4.23, 41.23], [-5.07, 8.5, 41.23], [-3.71, 3.11, 39.7], [-1.41, 6.36, 39.7], [-8.31, 6.36, 39.7], [-6.02, 9.62, 39.7], [-1.44, 3.94, 39.7], [-1.38, 8.78, 39.7], [-4.15, 10.74, 39.69], [1.33, 1.99, 39.7], [1.3, 6.88, 39.7], [-4.12, 5.85, 39.7], [-0.46, 0.37, 38.16], [-6.95, 5.85, 38.16], [-5.07, 8.5, 38.16], [2.25, 4.22, 38.16], [-2.57, 9.61, 37.84], [-0.25, 3.11, 37.84], [2.04, 6.36, 37.84], [-4.86, 6.36, 37.84], [-0.04, 5.85, 37.52], [-2.78, 6.87, 37.52], [-4.65, 4.23, 37.52], [-2.75, 1.99, 37.52], [-6.02, 9.61, 35.98], [-8.31, 6.36, 35.98], [-1.41, 6.36, 35.98], [-3.71, 3.11, 35.98], [-3.75, 10.45, 35.98], [0.93, 2.28, 35.98], [-1.84, 4.23, 35.98], [-0.98, 8.5, 35.99], [-5.61, 6.88, 35.98], [2.78, 5.85, 35.98], [-2.84, 6.95, 34.5], [-0.05, 5.99, 34.38], [1.76, 8.45, 34.37], [-4.59, 4.33, 34.51], [-0.31, 3.12, 34.17], [-2.71, 9.63, 33.91], [-4.83, 6.39, 34.02], [1.98, 6.4, 34.24], [-6.92, 5.87, 33.61], [-0.42, 0.5, 33.95], [2.05, 4.05, 34.13], [-5.19, 8.54, 33.58], [-3.76, 3.36, 32.33], [-1.6, 6.41, 32.31], [-8.48, 6.43, 32.45], [-6.3, 9.96, 32.46], [-1.26, 4.01, 32.28], [-1.21, 8.69, 32.54], [-4.48, 10.96, 32.54], [1.18, 2.08, 32.35], [2.21, 5.75, 32.34], [-3.86, 5.76, 32.3], [-0.32, 0.29, 30.65], [2.09, 4.01, 30.49], [-0.29, 2.78, 30.54], [2.21, 6.39, 30.51], [0.09, 6.47, 30.36], [-2.47, 1.76, 30.99]], "largest_force_eV_per_A": 0.072}, "notes_on_the_results": {"warnings": ["In the slab of La₂Zr₂O₇, the elements' potentials have shifted from the bulk's by amounts that differ by 0.59 eV, and their mean places its edges.", "La₂Zr₂O₇'s bare levels, and so the dipole, are those of its partly filled plane, and may be far from a real surface's. So may the line-up, where the crystals hardly bond.", "The joined cell has rearranged, moving an atom of O in La₂Zr₂O₇ by 1.5 Å, and another search could end elsewhere."]}, "run_times": ["structure search with the learned potential PET-MAD and D3 (206 atoms): 414 s on 16 vCPUs (AMD EPYC).", "r²SCAN+rVV10 potentials and edges of a bulk crystal in our DFT code, 2 runs (8 to 22 atoms): 7 to 9 s each on 16 vCPUs (AMD EPYC).", "HSE06 band edges of a bulk crystal in our DFT code (8 atoms): 9 s on 16 vCPUs (AMD EPYC).", "HSE06 band edges of a bulk crystal in our DFT code (22 atoms): 13 s on 60 vCPUs (AMD EPYC).", "r²SCAN+rVV10 relaxation of a slab in our DFT code, 3 runs (96 to 206 atoms): 68 to 371 s each on 16 vCPUs (AMD EPYC, Intel Xeon).", "r²SCAN+rVV10 single point of a slab in our DFT code, 3 runs (96 to 206 atoms): 87 to 488 s each on 16 vCPUs (AMD EPYC, Intel Xeon)."]}